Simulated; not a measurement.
{"series": "Core-level shifts of Al in bixbyite Y₂O₃", "what_changes": "its site, its partner and the charge", "about": "These values are gathered from the members' own records, and the series may have further members that aren't given here. A pair of members is compared in the methods that have both. The methods disagree on it if two put it in opposite orders, each by more than any stated margin, and it's otherwise too close to tell if one is within that margin. Signs are counted likewise. A percentage is null where the mean size is within the margin. Agreement between methods doesn't show that they're right.", "quantities": [{"quantity": "its Al 2p shift, against the line of Al_Y(0) in the same crystal, in eV", "methods_and_checks": ["Each is a ΔSCF shift in VASP, with a whole core hole, on r²SCAN's structure in a cell of 160 sites, and is positive for a higher binding energy. A small v is a vacancy. This method missed its lab check: r²SCAN's shifts of hosts' atoms were a mean 56% off those measured for the same bonds at surfaces, at interfaces and in films, mostly too large at charged defects and too small at neutral ones, and its shifts of guests were 89% off. That of Si–H in silicon had the wrong sign, and no metal's line was checked. In our tests on a few gas molecules, the frozen core of this PAW file for Al put two Al 2p shifts a mean 0.15 eV (12%) off all-electron ΔSCF's in PySCF."], "members": [{"member": "Al_Y–Al_Y(0), its first Al", "note": "The Al has 4 O at 1.82 to 1.89 Å. The site of Y that holds Al is of kind 2 of 2, which has 6 O at 2.25 to 2.33 Å in the perfect crystal. The site of Y that holds Al is of kind 1 of 2, which has 6 O at 2.28 Å in the perfect crystal.", "r²SCAN": -0.36, "HSE06": -0.37, "PBEsol": -0.33}, {"member": "Al_Y–Al_Y(0), its second Al", "note": "The Al has 5 O at 1.85 to 2.05 Å. The site of Y that holds Al is of kind 2 of 2, which has 6 O at 2.25 to 2.33 Å in the perfect crystal. The site of Y that holds Al is of kind 1 of 2, which has 6 O at 2.28 Å in the perfect crystal.", "r²SCAN": -0.01, "HSE06": -0.02, "PBEsol": -0.02}, {"member": "Al_Y–Ca_Y(-1)", "note": "The Al has 4 O at 1.85 to 1.88 Å. The site of Y that holds Al is of kind 2 of 2, which has 6 O at 2.25 to 2.33 Å in the perfect crystal. The site of Y that holds Ca is of kind 2 of 2, which has 6 O at 2.25 to 2.33 Å in the perfect crystal.", "r²SCAN": -0.39, "HSE06": -0.4, "PBEsol": -0.37}, {"member": "Al_Y–F_O(+1)", "note": "The Al has 4 O at 1.82 to 1.88 Å. The site of Y that holds Al is of kind 2 of 2, which has 6 O at 2.25 to 2.33 Å in the perfect crystal.", "r²SCAN": 0.18, "HSE06": 0.19, "PBEsol": 0.18}, {"member": "Al_Y–F_O(-1)", "note": "The Al has 3 O at 1.82 to 1.86 Å and 3 Y at 2.96 to 3.02 Å. The empty site of Y is of kind 2 of 2, which has 6 O at 2.25 to 2.33 Å in the perfect crystal.", "r²SCAN": -1.74, "HSE06": -1.73, "PBEsol": -1.51}, {"member": "Al_Y–Ge_Y(+1)", "note": "The Al has 5 O at 1.84 to 2.05 Å. The site of Y that holds Al is of kind 1 of 2, which has 6 O at 2.28 Å in the perfect crystal. The site of Y that holds Ge is of kind 2 of 2, which has 6 O at 2.25 to 2.33 Å in the perfect crystal.", "r²SCAN": 0.2, "HSE06": 0.2, "PBEsol": 0.19}, {"member": "Al_Y–Ge_Y(-1)", "note": "The Al has 4 O at 1.80 to 1.89 Å. The site of Y that holds Al is of kind 2 of 2, which has 6 O at 2.25 to 2.33 Å in the perfect crystal. The site of Y that holds Ge is of kind 1 of 2, which has 6 O at 2.28 Å in the perfect crystal.", "r²SCAN": -0.63, "HSE06": -0.64, "PBEsol": -0.59}, {"member": "Al_Y–H_i(+1)", "note": "The Al has 4 O at 1.82 to 1.84 Å. The site of Y that holds Al is of kind 2 of 2, which has 6 O at 2.25 to 2.33 Å in the perfect crystal.", "r²SCAN": 0.32, "HSE06": 0.34, "PBEsol": 0.29}, {"member": "Al_Y–Hf_Y(+1)", "note": "The Al has 4 O at 1.81 to 1.91 Å. The site of Y that holds Al is of kind 2 of 2, which has 6 O at 2.25 to 2.33 Å in the perfect crystal. The site of Y that holds Hf is of kind 1 of 2, which has 6 O at 2.28 Å in the perfect crystal.", "r²SCAN": 0.4, "HSE06": 0.43, "PBEsol": 0.39}, {"member": "Al_Y–Hf_Y(-1)", "note": "The Al has 2 O at 1.77 to 1.79 Å. The empty site of Y is of kind 2 of 2, which has 6 O at 2.25 to 2.33 Å in the perfect crystal. The site of Y that holds Hf is of kind 1 of 2, which has 6 O at 2.28 Å in the perfect crystal.", "r²SCAN": -1.39, "HSE06": -1.28, "PBEsol": -1.14}, {"member": "Al_Y–N_O(+3)", "note": "The Al has 3 O at 1.76 to 1.78 Å and 1 N at 1.91 Å. The site of Y that holds Al is of kind 2 of 2, which has 6 O at 2.25 to 2.33 Å in the perfect crystal.", "r²SCAN": 0.33, "HSE06": 0.35, "PBEsol": 0.32}, {"member": "Al_Y–N_O(-1)", "note": "The Al has 3 O at 1.87 to 1.94 Å and 1 N at 1.91 Å. The site of Y that holds Al is of kind 2 of 2, which has 6 O at 2.25 to 2.33 Å in the perfect crystal.", "r²SCAN": -0.88, "HSE06": -0.9, "PBEsol": -0.81}, {"member": "Al_Y–O_i(+2)", "note": "The Al has 5 O at 1.83 to 1.95 Å. The site of Y that holds Al is of kind 2 of 2, which has 6 O at 2.25 to 2.33 Å in the perfect crystal.", "r²SCAN": 0.87, "HSE06": 0.89, "PBEsol": 0.8}, {"member": "Al_Y–O_i(-2)", "note": "The Al has 4 O at 1.75 to 1.83 Å. The site of Y that holds Al is of kind 2 of 2, which has 6 O at 2.25 to 2.33 Å in the perfect crystal.", "r²SCAN": -0.88, "HSE06": -0.9, "PBEsol": -0.83}, {"member": "Al_Y–O_i(0)", "note": "The Al has 5 O at 1.83 to 2.09 Å. The site of Y that holds Al is of kind 2 of 2, which has 6 O at 2.25 to 2.33 Å in the perfect crystal.", "r²SCAN": 0.13, "HSE06": 0.13, "PBEsol": 0.11}, {"member": "Al_Y–Si_Y(+1)", "note": "The Al has 5 O at 1.84 to 2.07 Å. The site of Y that holds Al is of kind 1 of 2, which has 6 O at 2.28 Å in the perfect crystal. The site of Y that holds Si is of kind 2 of 2, which has 6 O at 2.25 to 2.33 Å in the perfect crystal.", "r²SCAN": 0.16, "HSE06": 0.15, "PBEsol": 0.14}, {"member": "Al_Y–Si_Y(-1)", "note": "The Al has 4 O at 1.79 to 1.88 Å. The site of Y that holds Si is of kind 1 of 2, which has 6 O at 2.28 Å in the perfect crystal. The site of Y that holds Al is of kind 2 of 2, which has 6 O at 2.25 to 2.33 Å in the perfect crystal.", "r²SCAN": -0.71, "HSE06": -0.72, "PBEsol": -0.67}, {"member": "Al_Y–Zr_Y(+1)", "note": "The Al has 4 O at 1.81 to 1.91 Å. The site of Y that holds Zr is of kind 1 of 2, which has 6 O at 2.28 Å in the perfect crystal. The site of Y that holds Al is of kind 2 of 2, which has 6 O at 2.25 to 2.33 Å in the perfect crystal.", "r²SCAN": 0.41, "HSE06": 0.43, "PBEsol": 0.39}, {"member": "Al_Y–Zr_Y(-1)", "note": "The Al has 3 O at 1.82 to 1.86 Å and 2 Y at 2.98 to 2.99 Å. The empty site of Y is of kind 2 of 2, which has 6 O at 2.25 to 2.33 Å in the perfect crystal. The site of Y that holds Zr is of kind 2 of 2, which has 6 O at 2.25 to 2.33 Å in the perfect crystal.", "r²SCAN": -1.62, "HSE06": -1.59, "PBEsol": -1.39}, {"member": "Al_Y–v_O(+2)", "note": "The Al has 4 O at 1.82 to 1.85 Å. The site of Y that holds Al is of kind 2 of 2, which has 6 O at 2.25 to 2.33 Å in the perfect crystal.", "r²SCAN": 0.46, "HSE06": 0.47, "PBEsol": 0.43}, {"member": "Al_Y–v_O(-2)", "note": "The Al has 2 O at 1.83 Å. The empty site of Y is of kind 2 of 2, which has 6 O at 2.25 to 2.33 Å in the perfect crystal.", "r²SCAN": -2.59, "HSE06": -2.52, "PBEsol": -2.25}, {"member": "Al_Y–v_O(0)", "note": "The Al has 3 O at 1.84 to 1.89 Å. The site of Y that holds Al is of kind 2 of 2, which has 6 O at 2.25 to 2.33 Å in the perfect crystal.", "r²SCAN": -1.08, "HSE06": -1.02, "PBEsol": -0.9}, {"member": "Al_Y–v_Y(-3)", "note": "The Al has 4 O at 1.77 to 1.87 Å. The empty site of Y is of kind 1 of 2, which has 6 O at 2.28 Å in the perfect crystal. The site of Y that holds Al is of kind 2 of 2, which has 6 O at 2.25 to 2.33 Å in the perfect crystal.", "r²SCAN": -1.14, "HSE06": -1.15, "PBEsol": -1.09}], "agreement": {"margin": 0.1, "all methods": {"on_each_member's_sign": {"agree": 22, "disagree": 0, "too_close_to_tell": 1}, "on_each_pair's_order": {"agree": 231, "disagree": 0, "too_close_to_tell": 22}}, "HSE06 against r²SCAN": {"on_each_member's_sign": {"agree": 22, "disagree": 0, "too_close_to_tell": 1}, "on_each_pair's_order": {"agree": 235, "disagree": 0, "too_close_to_tell": 18}, "mean_difference": 0.013, "mean_absolute_difference_as_percent_of_the_mean_size": 3.1, "mean_absolute_difference_in_changes_between_members_as_percent_of_their_mean_size": 3.3}, "PBEsol against r²SCAN": {"on_each_member's_sign": {"agree": 22, "disagree": 0, "too_close_to_tell": 1}, "on_each_pair's_order": {"agree": 231, "disagree": 0, "too_close_to_tell": 22}, "mean_difference": 0.0565, "mean_absolute_difference_as_percent_of_the_mean_size": 10.4, "mean_absolute_difference_in_changes_between_members_as_percent_of_their_mean_size": 11.5}}}]}